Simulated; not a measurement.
{"subject": "a clean grain boundary", "material": "TiSi2 (C54)", "boundary": "(021) twin boundary", "method": "Plane-wave PAW DFT in our DFT code, at 0 K, without vibrations or spin–orbit coupling. The cell is a periodic bicrystal of 78 atoms, with two equivalent boundaries about 12 Å apart. r²SCAN relaxed its atoms (to 0.01 eV/Å, from a shaken start in place of the program's test for saddles) and its third vector, with the other two held at r²SCAN's bulk lattice. The boundary's energy is the bicrystal's excess over the perfect crystal, on the same k-points in the plane. The work of separation is the energy to part one boundary into two faces in the same repeat, so it has no plastic work and no larger reconstruction. The faces are as the cut leaves them, and may keep part of the boundary. r²SCAN relaxed the faces on a coarser mesh, and their energy is on the bicrystal's. The values in PBEsol and RPBE are single points on r²SCAN's structures, scaled evenly to each method's own bulk volume. The bicrystal's mesh has 78 k-points, a Gaussian smearing of 0.15 eV is extrapolated to none, and the smooth cutoff's middle is 450 eV in r²SCAN, 450 eV in PBEsol and 450 eV in RPBE. The search for lower electronic states was on for these energies.", "search": "Potentials only proposed the structures. 2,845 trials, many with annealing, varied the grains' slide and the boundary's number of atoms, in repeats of up to 2 coincidence cells, at the crystal's own composition. Most ran on the learned potential NEP89, and the learned potential PET-MAD ranked the best. The first two searches, which were independent, ended on the same energy. r²SCAN relaxed 5 candidates, and this is the lowest that ended soundly, or the simplest within 0.003 J/m² plus 0.7% of it. The cut is the weakest that the potential found among 76 flat and wavy ones, with the two weakest compared in r²SCAN.", "lab_check": "Our energies of conducting compounds' boundaries have no lab check, as we found no usable measurement.", "our_tests": "These are of samples from all our crystals. Of 62 boundaries searched again, about three times as long and from other seeds, 4 fell by 3 to 5% in energy and no other by over 1%. In 30, grains 1.7 times as thick changed the energy by 1.3% on average (at most 6.5%), and the excess volume by 0.03 Å (10% of its mean). Relaxing 13 again, with no symmetry and the program's own tolerances and test for saddles, left 12 within 0.5%, while one grain of the other transformed. On six, VASP's r²SCAN was within 3% of our DFT code's in the work of separation, and in the energy within 4%, or 0.003 J/m² for a twin of 0.02.", "doubts": ["Its work of separation is an upper bound, as a larger repeat or a further search may find a weaker cut."], "geometry": {"relation": "The upper grain is the lower one turned by 180° about the boundary's normal.", "disorientation_deg": 52, "lower_grain's_directions": {"x": "[100]", "y": "[01-2]"}, "r²SCAN_lattice_constants_A": [4.779, 8.228, 8.521], "space_group": "Fddd", "in_series": ["twins by 180° about the boundary's normal"]}, "boundary_energy_J_m2": {"r²SCAN": 1.29, "PBEsol": 1.407, "RPBE": 1.221}, "work_of_separation_J_m2": {"r²SCAN": 2.71, "PBEsol": 3.08, "RPBE": 2.27}, "agreement": "The methods agree on the sign of the boundary's energy, and span 14% of r²SCAN's value. The methods agree on the sign of the work of separation, and span 30% of r²SCAN's value.", "r²SCAN_form": {"about": "A bond joins unlike atoms within 3.47 Å, so any between like atoms go uncounted. An atom is disturbed if its nearest shells, of twelve or more atoms, lie, as a root mean square, over a tenth of the shortest bond from their places in either grain. A hole's radius is the distance from its middle to the nearest nucleus. Counts are for one boundary.", "excess_volume_A3_per_A2": 0.16, "repeat_in_coincidence_cells": 1, "repeat's_area_A2": 45.2, "the_boundary's_plane_is": "no mirror or glide plane", "disturbed_atoms_per_nm2": 42.0, "net_bonds_missing_per_nm2": 6.6, "bonds_cut_in_separation_per_nm2": 28.7, "shortest_distances_A": {"bicrystal": {"Si–Si": 2.33, "Si–Ti": 2.42, "Ti–Ti": 3.03}, "bulk": {"Si–Si": 2.52, "Si–Ti": 2.55, "Ti–Ti": 3.19}}, "roomiest_hole's_radius_A": {"bicrystal": 2.36, "bulk": 1.74}}, "r²SCAN_sites": {"about": "The 12 most disturbed of the boundary's unlike sites, and then the bulk's.", "columns": ["element", "height_over_the_boundary_A", "in_each_repeat", "bonds", "shortest_bond_A", "mean_bond_A", "voronoi_volume_A3", "bader_charge_e"], "rows": [["Ti", 0.62, 1, 9, 2.49, 2.65, 15.6, 1.23], ["Si", -1.07, 1, 5, 2.42, 2.55, 13.2, -0.81], ["Si", 1.12, 1, 5, 2.46, 2.69, 14.1, -0.7], ["Si", 0.87, 1, 4, 2.52, 2.61, 14.4, -0.53], ["Si", -1.54, 1, 4, 2.51, 2.59, 14.0, -0.61], ["Si", -0.33, 1, 5, 2.68, 2.74, 14.0, -0.6], ["Ti", 1.36, 1, 9, 2.57, 2.73, 15.3, 1.23], ["Ti", -0.38, 1, 9, 2.42, 2.68, 14.9, 1.19], ["Si", -0.37, 1, 4, 2.57, 2.67, 15.1, -0.57], ["Si", -2.47, 1, 4, 2.59, 2.63, 13.0, -0.48], ["Si", 1.92, 1, 5, 2.46, 2.63, 13.6, -0.6], ["Si", 2.43, 1, 6, 2.58, 2.71, 14.8, -0.79], ["Ti", "bulk", null, 10, 2.55, 2.67, 14.0, 1.25], ["Si", "bulk", null, 5, 2.55, 2.67, 13.9, -0.62]]}, "r²SCAN_other_forms": [{"repeat_in_coincidence_cells": 1, "boundary_energy_J_m2": 1.366, "excess_volume_A3_per_A2": 0.32}, {"repeat_in_coincidence_cells": 2, "boundary_energy_J_m2": 1.386, "excess_volume_A3_per_A2": 0.29}], "r²SCAN_structure": {"about": "The relaxed bicrystal, in Cartesian Å. One boundary lies at z = 12.20, and the other at about 0.", "cell": [[4.779, 0.0, 0.0], [-2.389, 9.463, 0.0], [0.0, 0.0, 24.394]], "atoms": ["Ti 1.81 0.23 0.62", "Si 0.51 7.45 0.87", "Si -0.51 5.30 1.12", "Ti 0.61 2.91 1.36", "Si 4.21 0.68 1.92", "Si -1.82 8.02 2.15", "Ti 1.81 5.71 2.31", "Si 2.96 3.41 2.43", "Si 1.78 1.37 3.05", "Ti 0.57 8.54 3.29", "Si -0.59 6.28 3.46", "Si 0.60 4.11 3.86", "Ti 4.15 1.94 4.21", "Si -1.82 9.14 4.49", "Si 1.80 6.92 4.81", "Ti 2.99 4.69 5.02", "Si 1.76 2.51 5.44", "Si 2.96 0.32 5.79", "Ti -0.59 7.53 6.03", "Si 0.60 5.28 6.27", "Si -0.63 3.15 6.72", "Ti 0.56 0.91 6.99", "Si 1.80 8.13 7.19", "Si 2.96 5.88 7.50", "Ti 1.73 3.72 7.97", "Si 2.96 1.50 8.18", "Si -0.58 8.74 8.49", "Ti 0.61 6.50 8.76", "Si -0.67 4.32 9.10", "Si 0.49 2.16 9.62", "Ti 1.80 9.29 9.71", "Si 3.02 6.94 9.73", "Si 1.82 0.48 10.66", "Si 1.72 5.05 10.71", "Ti 2.90 2.75 10.72", "Si 0.87 7.43 11.12", "Ti -0.68 5.70 11.81", "Si 0.38 3.36 11.82", "Si -1.71 8.21 11.86", "Ti 0.58 9.23 12.82", "Si 1.88 2.02 13.07", "Si 2.90 4.16 13.32", "Ti 1.78 6.55 13.56", "Si -1.82 8.78 14.12", "Si 4.20 1.45 14.35", "Ti 0.58 3.75 14.50", "Si -0.57 6.05 14.62", "Si 0.61 8.10 15.25", "Ti 1.82 0.93 15.49", "Si 2.98 3.19 15.66", "Si 1.79 5.35 16.05", "Ti -1.76 7.53 16.41", "Si 4.21 0.32 16.69", "Si 0.59 2.54 17.00", "Ti -0.60 4.77 17.22", "Si 0.63 6.95 17.63", "Si -0.57 9.14 17.99", "Ti 2.98 1.94 18.22", "Si 1.79 4.19 18.47", "Si 3.02 6.31 18.92", "Ti 1.82 8.56 19.19", "Si 0.59 1.34 19.39", "Si -0.57 3.58 19.70", "Ti 0.66 5.75 20.17", "Si -0.58 7.96 20.37", "Si 2.97 0.72 20.69", "Ti 1.78 2.96 20.96", "Si 3.06 5.14 21.30", "Si 1.90 7.30 21.81", "Ti 0.59 0.17 21.90", "Si -0.64 2.52 21.93", "Si 0.57 8.98 22.86", "Si 0.67 4.42 22.90", "Ti -0.51 6.72 22.92", "Si 1.52 2.04 23.32", "Ti 3.07 3.77 24.01", "Si 2.01 6.11 24.02", "Si 4.10 1.25 24.06"]}, "run_times": ["search for the boundary's low forms, on the learned potential NEP89 (in LAMMPS) and the learned potential PET-MAD, 4 runs: 963 to 1,180 s each on 16 vCPUs (AMD EPYC, Intel Xeon).", "r²SCAN relaxation of the bulk, in our DFT code (6 atoms): 95 s on 16 vCPUs (AMD EPYC).", "r²SCAN relaxation of one form of the boundary, with single points of it and of the perfect crystal, in our DFT code, 3 runs (78 to 84 atoms): 264 to 331 s each on 16 vCPUs (AMD EPYC).", "r²SCAN relaxation of one form of the boundary, with single points of it and of the perfect crystal, in our DFT code, 2 runs (168 to 174 atoms): 367 to 369 s each on 32 vCPUs (AMD EPYC).", "r²SCAN single points of the bicrystal and the perfect crystal, in our DFT code, 2 runs (78 to 84 atoms): 617 to 737 s each on 16 vCPUs (AMD EPYC).", "search for the weakest cut, on the learned potential PET-MAD (78 atoms): 81 s on 16 vCPUs (AMD EPYC).", "r²SCAN relaxation and single point of the cleaved cell, in our DFT code, 2 runs (78 atoms): 845 to 2,309 s each on 16 vCPUs (AMD EPYC).", "PBEsol relaxation of the bulk, in our DFT code (6 atoms): 78 s on 16 vCPUs (AMD EPYC).", "PBEsol single points of the bicrystal and the perfect crystal, in our DFT code (78 atoms): 307 s on 16 vCPUs (AMD EPYC).", "PBEsol single point of the cleaved cell, in our DFT code (78 atoms): 369 s on 16 vCPUs (AMD EPYC).", "RPBE relaxation of the bulk, in our DFT code (6 atoms): 65 s on 16 vCPUs (AMD EPYC).", "RPBE single points of the bicrystal and the perfect crystal, in our DFT code (78 atoms): 302 s on 16 vCPUs (AMD EPYC).", "RPBE single point of the cleaved cell, in our DFT code (78 atoms): 392 s on 16 vCPUs (AMD EPYC).", "r²SCAN single points of the bicrystal and the perfect crystal, in our DFT code (168 atoms): 594 s on 32 vCPUs (AMD EPYC)."]}